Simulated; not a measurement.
{"series": "Single impacts of Xe at 25 eV on a monolayer of MoS₂, along the normal", "what_changes": "the aim", "about": "These values are gathered from the members' own records, and the series may have further members that aren't given here. A pair of members is compared in the methods that have both. The methods disagree on it if two put it in opposite orders, each by more than any stated margin, and it's otherwise too close to tell if one is within that margin. Signs are counted likewise. A percentage is null where the mean size is within the margin. Agreement between methods doesn't show that they're right.", "quantities": [{"quantity": "the share of its energy that the projectile takes away, in %", "methods_and_checks": ["Each value is from one trajectory of a neutral atom into a slab at rest, by Born–Oppenheimer dynamics in VASP in the functional that is named. It hasn't been checked against measurements. The periodic cells are small, which can change what leaves and the damage. Such cells were tested against much larger ones with Ar, on a learned potential. Where either cell lost an atom off its top, both lost as many in about 70%. The counts of broken bonds differed by 28% of their mean. Bonds are judged by distance."], "members": [{"member": "a point 0.1 Å from the highest Mo atom", "note": "In r²SCAN: The Xe is reflected, and keeps 5.20 eV (20.8% of its energy). Nothing else leaves within 700 fs. No bond is left broken or new. Its own record lists a doubt.", "r²SCAN": 20.8}, {"member": "point 1 of an evenly scattered sequence", "note": "In r²SCAN: The Xe is reflected, and keeps 7.40 eV (29.6% of its energy). Nothing else leaves within 325 fs. No bond is left broken or new.", "r²SCAN": 29.6}]}, {"quantity": "the projectile's greatest depth beneath the host's highest atom, in Å", "methods_and_checks": ["Each value is from one trajectory of a neutral atom into a slab at rest, by Born–Oppenheimer dynamics in VASP in the functional that is named. It hasn't been checked against measurements."], "members": [{"member": "a point 0.1 Å from the highest Mo atom", "note": "Its own record lists a doubt.", "r²SCAN": -0.32}, {"member": "point 1 of an evenly scattered sequence", "r²SCAN": -0.1}]}, {"quantity": "the greatest kinetic energy of any of the slab's atoms, in eV", "methods_and_checks": ["Each value is from one trajectory of a neutral atom into a slab at rest, by Born–Oppenheimer dynamics in VASP in the functional that is named. It hasn't been checked against measurements."], "members": [{"member": "a point 0.1 Å from the highest Mo atom", "note": "Its own record lists a doubt.", "r²SCAN": 2.82}, {"member": "point 1 of an evenly scattered sequence", "r²SCAN": 2.81}]}, {"quantity": "the potential energy at the step with the greatest force on the projectile, in eV", "methods_and_checks": ["Single points in VASP on structures from one r²SCAN trajectory for each member, counted from the slab at rest and the projectile far away. All the methods share those structures, and what an impact leaves is partly chance, so their agreement doesn't make a jump between members a trend. No such energy has been checked against a measurement."], "members": [{"member": "a point 0.1 Å from the highest Mo atom", "note": "Its own record lists a doubt.", "r²SCAN": 10.92, "r²SCAN+rVV10": 10.64, "PBEsol": 9.64, "RPBE": 11.2}, {"member": "point 1 of an evenly scattered sequence", "r²SCAN": 10.13, "r²SCAN+rVV10": 9.84, "PBEsol": 8.91, "RPBE": 10.48}], "agreement": {"margin": 0.2, "all methods": {"on_each_member's_sign": {"agree": 2, "disagree": 0}, "on_each_pair's_order": {"agree": 1, "disagree": 0}}, "r²SCAN+rVV10 against r²SCAN": {"on_each_member's_sign": {"agree": 2, "disagree": 0}, "on_each_pair's_order": {"agree": 1, "disagree": 0}, "mean_difference": -0.285, "mean_absolute_difference_as_percent_of_the_mean_size": 2.7, "mean_absolute_difference_in_changes_between_members_as_percent_of_their_mean_size": 1.3}, "PBEsol against r²SCAN": {"on_each_member's_sign": {"agree": 2, "disagree": 0}, "on_each_pair's_order": {"agree": 1, "disagree": 0}, "mean_difference": -1.25, "mean_absolute_difference_as_percent_of_the_mean_size": 11.9, "mean_absolute_difference_in_changes_between_members_as_percent_of_their_mean_size": 7.6}, "RPBE against r²SCAN": {"on_each_member's_sign": {"agree": 2, "disagree": 0}, "on_each_pair's_order": {"agree": 1, "disagree": 0}, "mean_difference": 0.315, "mean_absolute_difference_as_percent_of_the_mean_size": 3.0, "mean_absolute_difference_in_changes_between_members_as_percent_of_their_mean_size": 8.9}}}]}